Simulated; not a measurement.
{"formula": "La4Al3Sn", "space_group": "Pmm2", "property": "orbital make-up of the electronic states", "method": {"name": "r²SCAN, with Löwdin's projections of the states", "program": "our DFT code", "known_error": "In our tests on 61 crystals, our DFT code and VASP agreed within 0.05 eV on a centre and 1 point on a share nine times in ten, but another choice of orbitals often changes a share by 10 to 60% of itself, and typically moves a centre by 0.1 eV, or by 0.3 for an early metal's d and 0.7 for a metal's p."}, "notes": ["Our DFT code projects the states on free atoms' orbitals, made orthogonal by Löwdin's method, and our own script averages over energy, so counts and shares are approximate.", "A shell's centre is the mean energy of the middle 80% of its filled states, over all its element's atoms, and its marks are the means around their 10% and 90% points. Its count includes its share of the bonds, so a formally empty shell has one too.", "Energies are from the Fermi level, and states are counted down to −12 eV, or −17 for La 5d, Al 3p, Sn 5s and Sn 5p. A shell may have gaps between its marks, so its centre is a mean and needn't be a level. Weight in a distant band can pull a mark far out, and the centre too.", "Densities of states are of both spins, and are converged to about 5%, except beside narrow peaks and in dips. Those at the Fermi level are averaged over about 0.1 eV, so beside a steep edge they take in its tail.", "The rest of the states lies in shells that aren't named, such as most elements' outer s, or in no orbital, as between the atoms. Most metals' empty p shells aren't projected on, so their neighbours' counts and shares take in part of that weight.", "The d shell of La is wide enough to take in part of the neighbours' states, so its weight in the filled states and at the Fermi level can be too high.", "The f shell of La is empty in the free atom, so its count is mixed in from other states, and its weight in the filled states and at the Fermi level depends much on the projection.", "These states are calculated without spin–orbit coupling, which would split Sn 5p.", "The remaining notes are on the crystal's structure and ground state.", "r²SCAN can give a metal moments that are too large, or that the real one lacks, and can choose the wrong order."], "structure": {"cell": {"a": 4.378, "b": 4.719, "c": 11.853}, "sites": [["La", "1a", 0, 0, 0], ["La", "1b", 0, 0.5, 0.4948], ["La", "1c", 0.5, 0, 0.7109], ["La", "1d", 0.5, 0.5, 0.2177], ["Al", "1a", 0, 0, 0.2901], ["Al", "1b", 0, 0.5, 0.7821], ["Al", "1c", 0.5, 0, 0.4212], ["Sn", "1d", 0.5, 0.5, 0.9264]], "relaxed_in": "r²SCAN", "starting_structure": "a guess, made by putting other elements into a known structure and scaling its cell"}, "values": {"filled_shells": {"La 5d": {"electrons_per_atom": 2.1, "centre_eV": -1.3, "lower_mark_eV": -4.5, "upper_mark_eV": -0.2}, "La 4f": {"electrons_per_atom": 0.1, "centre_eV": -1.0, "lower_mark_eV": -3.3, "upper_mark_eV": -0.2}, "Al 3p": {"electrons_per_atom": 2.2, "centre_eV": -1.42, "lower_mark_eV": -4.6, "upper_mark_eV": -0.3}, "Sn 5s": {"electrons_per_atom": 1.3, "centre_eV": -7.39, "lower_mark_eV": -8.2, "upper_mark_eV": -4.1}, "Sn 5p": {"electrons_per_atom": 2.9, "centre_eV": -2.04, "lower_mark_eV": -4.5, "upper_mark_eV": -0.8}}, "states_at_the_fermi_level_per_eV_per_atom": 0.63, "mean_states_per_eV_per_atom_in_ranges_from_the_fermi_level": {"−1.5 to 0 eV": 0.97, "−0.3 to 0 eV": 0.93, "0 to 0.3 eV": 0.62, "0 to 1.5 eV": 0.76}, "shares_at_the_fermi_level_percent": {"La 5d": 62, "Al 3p": 23, "La 4f": 5, "Sn 5p": 3, "the rest": 7}, "states_at_the_fermi_level_per_eV_per_atom_of_its_element": {"La 5d": 0.79, "La 4f": 0.057, "Al 3p": 0.39, "Sn 5s": 0.009, "Sn 5p": 0.14}}, "ground_state": {"method": "r²SCAN", "program": "our DFT code", "energy_above_hull_meV_per_atom": 48, "magnetic_order": "antiferromagnetic"}, "notes_on_the_results": {"notes": ["Within 1.5 eV of the Fermi level the density of states, per eV and atom and averaged over about 0.1 eV, is highest (1.23) at −0.45 eV. It stays above half of that from −1.78 to +0.03 eV, which reaches beyond those 1.5 eV. Within 1.5 eV of the Fermi level it is lowest (0.59) at +0.05 eV."]}, "run_times": {"this_property": ["Our DFT code, r²SCAN single point with density of states, 3 runs (16 atoms, 630-point k-mesh for the density of states, spin-polarised): from 4.2 min (192 k-points) to 9.9 min (432 k-points) on 16 vCPUs (AMD EPYC), summing to 19 min.", "Our DFT code, r²SCAN single point with density of states (16 atoms, 432 k-points, 630-point k-mesh for the density of states, spin-polarised): 4.4 min on 32 vCPUs (AMD EPYC).", "Our DFT code, r²SCAN single point with density of states, with its SCF unconverged (16 atoms, 432 k-points, 630-point k-mesh for the density of states, spin-polarised): 6.3 min on 16 vCPUs (AMD EPYC).", "Together these used 9.2 vCPU-hours."]}}